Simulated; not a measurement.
{"formula": "Ti4GeSb7", "space_group": "Pm", "property": "Bader charges", "method": {"name": "r²SCAN, with Bader's analysis of the density", "program": "our DFT code", "known_error": "In our tests on over 100 crystals, our DFT code's and VASP's mean charges of an element differed by 0.01 e in the median, and by about 0.3 e at most, in perchlorates, where our DFT code's match a calculation with all the electrons."}, "notes": ["Sites are numbered by element in the order of the structure's list, and are given only where an element's atoms differ by 0.05 e or more.", "A Bader charge is not an oxidation state: in a salt it's usually smaller, and in an alloy it also counts how the atoms share the space.", "Our own script averages the atoms' charges, and gives any maximum of the density on a bond between two like atoms of a non-metal or metalloid to those atoms.", "Electrons between the atoms, as in an electride, count as an atom's unless the density has a maximum there.", "The values leave out spin–orbit coupling."], "structure": {"cell": {"a": 7.161, "b": 3.849, "c": 9.22, "beta": 90.55}, "sites": [["Ti", "1a", 0, 0, 0], ["Ti", "1a", 0.4944, 0, 0.1723], ["Ti", "1b", 0.4886, 0.5, 0.6662], ["Ti", "1b", 0.9874, 0.5, 0.4885], ["Ge", "1a", 0.1017, 0, 0.2848], ["Sb", "1a", 0.1848, 0, 0.6753], ["Sb", "1a", 0.6054, 0, 0.8796], ["Sb", "1a", 0.6786, 0, 0.4756], ["Sb", "1b", 0.3007, 0.5, 0.9885], ["Sb", "1b", 0.3584, 0.5, 0.3718], ["Sb", "1b", 0.8146, 0.5, 0.1902], ["Sb", "1b", 0.8818, 0.5, 0.7846]], "relaxed_in": "r²SCAN", "starting_structure": "a guess, made by putting other elements into another crystal's structure, and relaxing or resizing it with learned potentials"}, "values": {"mean_charges_e": {"Ti": 1.27, "Ge": -0.54, "Sb": -0.65}, "charges_of_unlike_sites_e": {"Sb1": -0.72, "Sb2": -0.52, "Sb3": -0.75, "Sb4": -0.73, "Sb5": -0.57, "Sb6": -0.74, "Sb7": -0.51}, "mean_basin_volumes_Å3": {"Ti": 11.6, "Ge": 20.3, "Sb": 26.8}}, "ground_state": {"method": "r²SCAN", "program": "our DFT code", "energy_above_hull_meV_per_atom": 51, "magnetic_order": "none"}, "run_times": {"this_property": ["Our DFT code, r²SCAN single point with Bader charges (12 atoms, 360 k-points): 36 s on 16 vCPUs (AMD EPYC)."]}}